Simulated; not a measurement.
{"formula": "Bi2O2(SeO4)", "space_group": "Ccce", "property": "orbital make-up of the electronic states", "method": {"name": "r²SCAN, with Löwdin's projections of the states", "program": "our DFT code", "known_error": "In our tests on 61 crystals, our DFT code and VASP agreed within 0.05 eV on a centre and 1 point on a share nine times in ten, but another choice of orbitals often changes a share by 10 to 60% of itself, and typically moves a centre by 0.1 eV, or by 0.3 for an early metal's d and 0.7 for a metal's p."}, "notes": ["Our DFT code projects the states on free atoms' orbitals, made orthogonal by Löwdin's method, and our own script averages over energy, so counts and shares are approximate.", "A shell's centre is the mean energy of the middle 80% of its filled states, over all its element's atoms, and its marks are the means around their 10% and 90% points. Its count includes its share of the bonds, so a formally empty shell has one too.", "What a shell has below the lowest energy that is counted, as in the 2s bands of N, O and F, is left out, so its count can be short.", "Energies are from the valence-band top, and states are counted down to −12 eV, or −17 for Bi 6s. A shell may have gaps between its marks, so its centre is a mean and needn't be a level. Weight in a distant band can pull a mark far out, and the centre too.", "The shares of the highest filled and the lowest empty state are means over any states that are degenerate with them. Those within 0.3 eV can differ, since a flatter band nearby can outweigh that state.", "The rest of the states lies in shells that aren't named, such as most elements' outer s, or in no orbital, as between the atoms.", "These states are calculated without spin–orbit coupling, which would split Bi 6p and Se 4p.", "The remaining notes are on the crystal's structure and ground state.", "With spin–orbit coupling a gap in r²SCAN is usually too narrow, so it needn't be nearer the real one than the gap without."], "structure": {"origin_choice": 2, "cell": {"a": 5.727, "b": 15.22, "c": 5.746}, "sites": [["Bi", "8f", 0, 0.5788, 0.25], ["Se", "4a", 0, 0.25, 0.25], ["O", "8h", 0.25, 0, 0.0115], ["O", "16i", 0.1569, 0.1803, 0.4063]], "relaxed_in": "r²SCAN", "starting_structure": "a guess, made by putting other elements into another crystal's structure, and relaxing or resizing it with learned potentials"}, "values": {"filled_shells": {"Bi 6s": {"electrons_per_atom": 1.8, "centre_eV": -7.95, "lower_mark_eV": -10.0, "upper_mark_eV": -0.5}, "Bi 6p": {"electrons_per_atom": 1.2, "centre_eV": -3.56, "lower_mark_eV": -6.2, "upper_mark_eV": -1.4}, "Se 4p": {"electrons_per_atom": 1.4, "centre_eV": -5.99, "lower_mark_eV": -6.9, "upper_mark_eV": -3.9}, "O 2p": {"electrons_per_atom": 4.9, "centre_eV": -2.65, "lower_mark_eV": -6.7, "upper_mark_eV": -0.6}}, "shares_within_0.3_eV_of_the_valence_band_top_percent": {"O 2p": 77, "Bi 6s": 17, "Bi 6p": 4, "the rest": 2}, "shares_within_0.3_eV_of_the_conduction_band_bottom_percent": {"Bi 6p": 65, "O 2p": 12, "Bi 6s": 2, "the rest": 21}, "shares_of_the_highest_filled_state_percent": {"O 2p": 77, "Bi 6s": 19, "Bi 6p": 3, "the rest": 1}, "shares_of_the_lowest_empty_state_percent": {"Bi 6p": 68, "O 2p": 9, "Bi 6s": 4, "the rest": 19}}, "ground_state": {"method": "r²SCAN", "program": "our DFT code", "energy_above_hull_meV_per_atom": 8, "magnetic_order": "none"}, "notes_on_the_results": {"notes": ["The remaining notes are on the crystal's structure and ground state.", "Without spin–orbit coupling, a wide gap in r²SCAN of an oxide of Bi is typically within about 10% of the measured edge of absorption."]}, "run_times": {"this_property": ["Our DFT code, r²SCAN single point with density of states (18 atoms, 5×5×5 k-mesh, 1,210-point k-mesh for the density of states): 27 s on 16 vCPUs (AMD EPYC)."]}}